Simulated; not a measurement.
{"formula": "Sr4MgSi2N6", "space_group": "Fddd", "property": "dielectric response", "method": {"name": "r²SCAN perturbation theory, at 0 K", "program": "dft", "known_error": "In our tests against measurements, in r²SCAN, electronic permittivities of main-group and closed-shell compounds were typically 4% too high (65 crystals), and static ones under 20 were 4% off (85, mostly measured at room temperature)."}, "notes": ["The indices and the reflectance, at normal incidence, hold well below the gap and above the vibrations, and the polarisability is by Clausius and Mossotti's relation. A single permittivity is a mean over directions, and the single index and the reflectance follow from the mean electronic permittivity. The principal indices are listed lowest first, and the birefringence is their spread.", "Tensors have x along a and y in the plane of a and b, and a Born tensor is that of the atom at its site's listed position, with a row for each direction of the field. An element's sites are numbered in the structure's order.", "The listed frequencies are harmonic, at Γ and transverse, with each degenerate set given once. Stability away from Γ wasn't calculated.", "The remaining notes are on the crystal's structure and ground state.", "The gap in r²SCAN is typically 20 to 30% too narrow, by our tests."], "values": {"static_permittivity": 17.9, "electronic_permittivity": 4.73, "ionic_permittivity": 13.2, "refractive_index": 2.18, "principal_refractive_indices": [2.155, 2.182, 2.191], "birefringence": 0.036, "reflectance_below_the_gap": 0.137, "electronic_polarisability_Å3_per_formula_unit": 26.5, "static_permittivity_tensor": [[20.5, 0, 0], [0, 13.2, 0], [0, 0, 20.0]], "electronic_permittivity_tensor": [[4.8, 0, 0], [0, 4.64, 0], [0, 0, 4.76]], "born_charges_e": [{"site": "Sr1", "mean": 2.52, "tensor": [[2.46, 0.17, 0], [0.27, 2.54, 0], [0, 0, 2.57]]}, {"site": "Sr2", "mean": 2.43, "tensor": [[2.23, 0.14, 0], [0.23, 2.56, 0], [0, 0, 2.51]]}, {"site": "Mg", "mean": 1.72, "tensor": [[2.4, 0, 0], [0, 1.08, 0], [0, 0, 1.69]]}, {"site": "Si", "mean": 2.41, "tensor": [[3.31, 0, 0], [0, 1.49, 0.16], [0, 0.05, 2.42]]}, {"site": "N1", "mean": -2.75, "tensor": [[-3.22, 0, 0.04], [0, -2.84, 0], [0.02, 0, -2.2]]}, {"site": "N2", "mean": -2.74, "tensor": [[-2.99, 0.01, 0.58], [-0.01, -2.15, 0.08], [0.6, 0.07, -3.07]]}], "infrared_active_frequencies_cm-1": [58, 60, 105, 107, 108, 146, 166, 172, 178, 209, 221, 238, 251, 256, 285, 356, 364, 420, 436, 441, 468, 491, 537, 611, 696, 708, 800, 808, 843], "permittivity_that_each_adds": [0.23, 1.73, 0.13, 2.43, 0.31, 1.85, 0.17, 0.02, 2.04, 1.68, 0.0, 0.41, 0.02, 0.0, 0.04, 0.0, 0.19, 0.43, 0.08, 0.06, 0.01, 0.34, 0.08, 0.0, 0.26, 0.23, 0.16, 0.0, 0.29], "other_optical_frequencies_cm-1": [88, 100, 104, 104, 111, 113, 119, 135, 137, 142, 155, 165, 168, 181, 182, 221, 221, 233, 237, 243, 251, 274, 352, 356, 358, 373, 422, 439, 445, 459, 460, 471, 491, 550, 602, 605, 612, 697, 708, 717, 719, 802, 810, 867, 890, 907], "highest_polar_longitudinal_frequency_cm-1": 927}, "structure": {"origin_choice": 2, "cell": {"a": 7.737, "b": 10.449, "c": 19.828}, "sites": [["Sr", "16g", 0.125, 0.125, 0.2912], ["Sr", "16g", 0.125, 0.125, 0.4741], ["Mg", "8a", 0.125, 0.125, 0.125], ["Si", "16e", 0.4675, 0.125, 0.125], ["N", "16f", 0.125, 0.4979, 0.125], ["N", "32h", 0.0871, 0.3707, 0.4456]], "relaxed_in": "r²SCAN", "starting_structure": "a guess, made by putting other elements into another crystal's structure, and relaxing or resizing it with learned potentials"}, "ground_state": {"method": "r²SCAN", "program": "dft", "energy_above_hull_meV_per_atom": 0, "magnetic_order": "none"}, "notes_on_the_results": {"notes": ["Of the 13.2 that the ions add to the mean permittivity, 2.43 comes from the vibration at 107 cm⁻¹ (kinetic energy 73% Sr and 20% N), 2.04 from that at 178 cm⁻¹ (43% Sr, 41% N and 15% Si) and 1.85 from that at 146 cm⁻¹ (46% Sr, 25% N and 21% Si). The lowest vibration that adds 0.1 or more is at 58 cm⁻¹ (99% Sr), and adds 0.23. The polar vibrations' mean frequency, weighted by what each adds and taken over inverse squares, is 114 cm⁻¹.", "The lowest optical vibration's kinetic energy is 99% Sr, and the highest one's 64% N and 35% Si.", "The structure's symmetry forbids piezoelectricity."]}, "run_times": {"this_property": ["r²SCAN DFPT Γ-point phonons, permittivity and Born charges with their ground state (26 atoms, 48 k-points, further k-points of its own for the field's response): 71 s on 16 vCPUs (AMD EPYC)."]}}